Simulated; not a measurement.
{"series": "Single impacts of Ar on GaN(0001), with three Cl for every four top Ga atoms, along the normal, aimed at a point 0.1 Å from the middle of the widest gap between the top atoms", "what_changes": "the impact's energy", "about": "These values are gathered from the members' own records, and the series may have further members that aren't given here. A pair of members is compared in the methods that have both. The methods disagree on it if two put it in opposite orders, each by more than any stated margin, and it's otherwise too close to tell if one is within that margin. Signs are counted likewise. A percentage is null where the mean size is within the margin. Agreement between methods doesn't show that they're right.", "quantities": [{"quantity": "the share of its energy that the projectile takes away, in %", "methods_and_checks": ["Each value is from one trajectory of a neutral atom into a slab at rest, by Born–Oppenheimer dynamics in VASP in the functional that is named. It hasn't been checked against measurements. The periodic cells are small, which can change what leaves and the damage. Such cells were tested against much larger ones with Ar, on a learned potential. Where either cell lost an atom off its top, both lost as many in about 70%. The counts of broken bonds differed by 28% of their mean. Bonds are judged by distance."], "members": [{"member": "15 eV", "note": "In r²SCAN: The Ar is reflected, and keeps 2.46 eV (16.4% of its energy). Nothing else leaves within 267 fs. No bond is left broken or new.", "r²SCAN": 16.4}, {"member": "25 eV", "note": "In r²SCAN: The Ar is reflected, and keeps 2.54 eV (10.1% of its energy). Nothing else leaves within 312 fs. No bond is left broken or new.", "r²SCAN": 10.1}, {"member": "35 eV", "note": "In r²SCAN: The Ar is reflected, and keeps 2.59 eV (7.4% of its energy). Nothing else leaves within 544 fs. Its own record lists a doubt.", "r²SCAN": 7.4}, {"member": "50 eV", "note": "In r²SCAN: The Ar is reflected, and keeps 0.43 eV (0.9% of its energy). Knocked off the top: GaCl and N₂. Its own record lists a doubt.", "r²SCAN": 0.9}]}, {"quantity": "the projectile's greatest depth beneath the host's highest atom, in Å", "methods_and_checks": ["Each value is from one trajectory of a neutral atom into a slab at rest, by Born–Oppenheimer dynamics in VASP in the functional that is named. It hasn't been checked against measurements."], "members": [{"member": "15 eV", "r²SCAN": -1.0}, {"member": "25 eV", "r²SCAN": -0.71}, {"member": "35 eV", "note": "Its own record lists a doubt.", "r²SCAN": -0.5}, {"member": "50 eV", "note": "Its own record lists a doubt.", "r²SCAN": -0.19}]}, {"quantity": "the greatest kinetic energy of any of the slab's atoms, in eV", "methods_and_checks": ["Each value is from one trajectory of a neutral atom into a slab at rest, by Born–Oppenheimer dynamics in VASP in the functional that is named. It hasn't been checked against measurements."], "members": [{"member": "15 eV", "r²SCAN": 2.48}, {"member": "25 eV", "r²SCAN": 5.81}, {"member": "35 eV", "note": "Its own record lists a doubt.", "r²SCAN": 9.05}, {"member": "50 eV", "note": "Its own record lists a doubt.", "r²SCAN": 13.52}]}, {"quantity": "the potential energy at the step with the greatest force on the projectile, in eV", "methods_and_checks": ["Single points in VASP on structures from one r²SCAN trajectory for each member, counted from the slab at rest and the projectile far away. All the methods share those structures, and what an impact leaves is partly chance, so their agreement doesn't make a jump between members a trend. No such energy has been checked against a measurement."], "members": [{"member": "15 eV", "r²SCAN": 8.12, "r²SCAN+rVV10": 7.85, "PBEsol": 7.42, "RPBE": 9.15}, {"member": "25 eV", "r²SCAN": 12.57, "r²SCAN+rVV10": 12.3, "PBEsol": 11.69, "RPBE": 13.52}, {"member": "35 eV", "note": "Its own record lists a doubt.", "r²SCAN": 16.22, "r²SCAN+rVV10": 15.96, "PBEsol": 15.24, "RPBE": 17.11}, {"member": "50 eV", "note": "Its own record lists a doubt.", "r²SCAN": 22.55, "r²SCAN+rVV10": 22.29, "PBEsol": 21.39, "RPBE": 23.36}], "agreement": {"margin": 0.2, "all methods": {"on_each_member's_sign": {"agree": 4, "disagree": 0}, "on_each_pair's_order": {"agree": 6, "disagree": 0}}, "r²SCAN+rVV10 against r²SCAN": {"on_each_member's_sign": {"agree": 4, "disagree": 0}, "on_each_pair's_order": {"agree": 6, "disagree": 0}, "mean_difference": -0.265, "mean_absolute_difference_as_percent_of_the_mean_size": 1.8, "mean_absolute_difference_in_changes_between_members_as_percent_of_their_mean_size": 0.1}, "PBEsol against r²SCAN": {"on_each_member's_sign": {"agree": 4, "disagree": 0}, "on_each_pair's_order": {"agree": 6, "disagree": 0}, "mean_difference": -0.93, "mean_absolute_difference_as_percent_of_the_mean_size": 6.3, "mean_absolute_difference_in_changes_between_members_as_percent_of_their_mean_size": 3.2}, "RPBE against r²SCAN": {"on_each_member's_sign": {"agree": 4, "disagree": 0}, "on_each_pair's_order": {"agree": 6, "disagree": 0}, "mean_difference": 0.92, "mean_absolute_difference_as_percent_of_the_mean_size": 6.2, "mean_absolute_difference_in_changes_between_members_as_percent_of_their_mean_size": 1.5}}}]}